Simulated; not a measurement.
{"series": "Au at the grain boundaries of Cu (fcc)", "what_changes": "the boundary", "about": "These values are gathered from the members' own records, and the series may have further members that aren't given here. A pair of members is compared in the methods that have both. The methods disagree on it if two put it in opposite orders, each by more than any stated margin, and it's otherwise too close to tell if one is within that margin. Signs are counted likewise. A percentage is null where the mean size is within the margin. Agreement between methods doesn't show that they're right.", "quantities": [{"quantity": "segregation energy, in eV: the guest's lowest form at the boundary less its lowest in the bulk, so negative where it's bound", "methods_and_checks": ["r²SCAN relaxations, from a learned potential's search, with the other methods as single points on those structures, scaled to their own lattices. They're at 0 K, with one guest in a small periodic cell. In our tests on 14 cases in metals, twice the area moved the lowest segregation energy by 0.04 eV on average (6% of the mean size, and at most 0.20 eV), and the change in the work of separation by 0.05 eV on average (5% of the mean size, and at most 0.39 eV). Harder searches on other potentials found a form over 0.05 eV lower, in the bulk or at the boundary, in none of 40 random cases, and on the faces in 1 of 40. This sort missed its lab check, of segregation energies in metals. Differences between guests' enthalpies in one metal were off by 0.43 eV, or 139% of their measured size. The median of three of our higher-energy boundaries stood for a polycrystal. Ours is the lowest site's energy at 0 K, while a measurement is made hot, and averages over many sites."], "members": [{"member": "Σ3 (111)[1-10] symmetric tilt boundary", "r²SCAN": 0.0, "PBEsol": 0.0, "RPBE": 0.01}, {"member": "Σ11 (113)[1-10] symmetric tilt boundary", "r²SCAN": -0.26, "PBEsol": -0.26, "RPBE": -0.2}, {"member": "Σ3 (112)[1-10] symmetric tilt boundary", "r²SCAN": -0.23, "PBEsol": -0.23, "RPBE": -0.18}, {"member": "Σ5 (001) twist boundary", "r²SCAN": -0.55, "PBEsol": -0.53, "RPBE": -0.42}, {"member": "Σ13 (320)[001] symmetric tilt boundary", "r²SCAN": -0.65, "PBEsol": -0.63, "RPBE": -0.5}, {"member": "Σ9 (221)[1-10] symmetric tilt boundary", "r²SCAN": -0.23, "PBEsol": -0.22, "RPBE": -0.17}, {"member": "Σ5 (310)[001] symmetric tilt boundary", "r²SCAN": -0.68, "PBEsol": -0.68, "RPBE": -0.52}, {"member": "Σ17 (410)[001] symmetric tilt boundary", "r²SCAN": -0.75, "PBEsol": -0.74, "RPBE": -0.58}, {"member": "Σ5 (210)[001] symmetric tilt boundary", "r²SCAN": -0.61, "PBEsol": -0.58, "RPBE": -0.47}], "agreement": {"margin": 0.05, "all methods": {"on_each_member's_sign": {"agree": 8, "disagree": 0, "too_close_to_tell": 1}, "on_each_pair's_order": {"agree": 29, "disagree": 0, "too_close_to_tell": 7}}, "PBEsol against r²SCAN": {"on_each_member's_sign": {"agree": 8, "disagree": 0, "too_close_to_tell": 1}, "on_each_pair's_order": {"agree": 30, "disagree": 0, "too_close_to_tell": 6}, "mean_difference": 0.01, "mean_absolute_difference_as_percent_of_the_mean_size": 2.3, "mean_absolute_difference_in_changes_between_members_as_percent_of_their_mean_size": 4.2}, "RPBE against r²SCAN": {"on_each_member's_sign": {"agree": 8, "disagree": 0, "too_close_to_tell": 1}, "on_each_pair's_order": {"agree": 29, "disagree": 0, "too_close_to_tell": 7}, "mean_difference": 0.103, "mean_absolute_difference_as_percent_of_the_mean_size": 23.5, "mean_absolute_difference_in_changes_between_members_as_percent_of_their_mean_size": 22.2}}}, {"quantity": "change in the ideal work of separation, in eV for each guest, when the boundary is parted into two free faces, with the guest in its lowest form on or just under either face", "methods_and_checks": ["r²SCAN relaxations, from a learned potential's search, with the other methods as single points on those structures, scaled to their own lattices. They're at 0 K, with one guest in a small periodic cell. In our tests on 14 cases in metals, twice the area moved the lowest segregation energy by 0.04 eV on average (6% of the mean size, and at most 0.20 eV), and the change in the work of separation by 0.05 eV on average (5% of the mean size, and at most 0.39 eV). Harder searches on other potentials found a form over 0.05 eV lower, in the bulk or at the boundary, in none of 40 random cases, and on the faces in 1 of 40. This sort passed its lab check, of the sign of a guest's effect on cohesion in metals. Most of those measurements are loose, and the size of the change is unchecked."], "members": [{"member": "Σ3 (111)[1-10] symmetric tilt boundary", "r²SCAN": -0.63, "PBEsol": -0.58, "RPBE": -0.53}, {"member": "Σ11 (113)[1-10] symmetric tilt boundary", "r²SCAN": -0.38, "PBEsol": -0.31, "RPBE": -0.35}, {"member": "Σ3 (112)[1-10] symmetric tilt boundary", "r²SCAN": -0.43, "PBEsol": -0.35, "RPBE": -0.39}, {"member": "Σ5 (001) twist boundary", "r²SCAN": -0.09, "PBEsol": -0.05, "RPBE": -0.1}, {"member": "Σ13 (320)[001] symmetric tilt boundary", "r²SCAN": -0.04, "PBEsol": 0.05, "RPBE": -0.11}, {"member": "Σ9 (221)[1-10] symmetric tilt boundary", "r²SCAN": -0.45, "PBEsol": -0.38, "RPBE": -0.4}, {"member": "Σ5 (310)[001] symmetric tilt boundary", "r²SCAN": 0.03, "PBEsol": 0.13, "RPBE": -0.06}, {"member": "Σ17 (410)[001] symmetric tilt boundary", "r²SCAN": 0.06, "PBEsol": 0.17, "RPBE": -0.04}, {"member": "Σ5 (210)[001] symmetric tilt boundary", "r²SCAN": -0.08, "PBEsol": 0.01, "RPBE": -0.15}], "agreement": {"margin": 0.05, "all methods": {"on_each_member's_sign": {"agree": 4, "disagree": 1, "too_close_to_tell": 4}, "on_each_pair's_order": {"agree": 27, "disagree": 0, "too_close_to_tell": 9}}, "PBEsol against r²SCAN": {"on_each_member's_sign": {"agree": 5, "disagree": 0, "too_close_to_tell": 4}, "on_each_pair's_order": {"agree": 30, "disagree": 0, "too_close_to_tell": 6}, "mean_difference": 0.0778, "mean_absolute_difference_as_percent_of_the_mean_size": 32.0, "mean_absolute_difference_in_changes_between_members_as_percent_of_their_mean_size": 9.3}, "RPBE against r²SCAN": {"on_each_member's_sign": {"agree": 6, "disagree": 0, "too_close_to_tell": 3}, "on_each_pair's_order": {"agree": 27, "disagree": 0, "too_close_to_tell": 9}, "mean_difference": -0.0133, "mean_absolute_difference_as_percent_of_the_mean_size": 25.6, "mean_absolute_difference_in_changes_between_members_as_percent_of_their_mean_size": 29.2}}}]}